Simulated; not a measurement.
{"reaction": "HN(CH3)2 + SiCl(OSiH3)3 → HCl + Si(OSiH3)3(N(CH3)2)", "site": "SiCl(OSiH3)3 stands for a chloride. The surface is silica.", "what": "Exchange. It breaks H–N and Si–Cl, and makes H–Cl and Si–N.", "about": "In area-selective deposition, unwanted growth often starts at a few sites or flaws of the surface that should stay bare. This is one first reaction at such a site, of a precursor, a fragment of one, an inhibitor, a co-reactant or a by-product. The second reactant is a small molecule that stands for one site of a surface, and its other groups only cap the bonds that would go on into the solid. It's free in the gas, so it lacks the solid's stiffness, crowding and neighbouring sites, and a cap that bends round and binds can set a value or a trend. Each molecule is taken as a monomer, though some dimerise, as many of Al's do. The entropies and rates are those of two free molecules, so they don't give a chance of sticking to a surface. The reaction was listed by rule, so the same pair may react faster in another way, and its molecules may never have been made. A complex may be held by a cap, and needn't be the lowest. Formulas show which atoms were joined at the start, and no multiple bonds.", "method": {"program": "PySCF 2.15.1, in Gaussian basis sets with density fitting. Elements beyond Kr have scalar-relativistic core potentials, and lighter ones no relativity.", "search": "The learned potential OrbMol-v2 searched each molecule's shapes, conformers and spins. It sought the path from random guesses with the bonds half made, and by drawing the free molecules together, and followed each saddle down on both sides. Isomers of one complex are taken to interconvert freely.", "structures": "The lowest few forms of each molecule and the lowest path's saddles were relaxed in ωB97X-D3(BJ), in def2-TZVP with def2-SVP on C and H. So were that path's intermediates, and the reactants' complex and the deepest one where the potential binds them by over 34 kJ/mol, in one whole spin. That functional also gave the harmonic vibrations (by finite differences), the dipoles, the Mayer bond orders and the Hirshfeld charges, whose free atoms are spherical, spin-restricted Hartree–Fock ones.", "energies": "Single points on those structures in def2-TZVPD, with no counterpoise correction. ωB97M-V is the main method, and each molecule has the spin that is lowest in it. Open shells are unrestricted, and so is a singlet saddle, pair's complex or molecule with a partly filled d shell, where ωB97X-D3(BJ) finds that lower. Those states were tested for stability only in that functional, from which the others start. The d⁰ molecules of Cr, Ru and Os were tested too, unless a doubt says otherwise, but are taken as open shells only where all four functionals prefer that by 8 kJ/mol or more, since exact exchange favours it. Other singlet molecules are restricted and untested. r²SCAN has no exact exchange, and usually puts barriers too low. Spin–orbit coupling is left out, but for the levels of free O, OH and halogen atoms, which are from separate first-order PBE0 runs in our DFT code.", "thermal_terms": "Ideal gases at 1 bar, of rigid rotors with unscaled harmonic vibrations, each in one conformer. The entropy of modes under about 100 cm⁻¹ is damped by Grimme's formula. All the methods share these terms.", "rates": "Transition-state theory from the free reactants over each saddle, with Eckart's tunnelling. That is in series with their meeting, as hard spheres 5 Å across, and with the products' parting, by detailed balance with such a meeting (or for a single product, with its falling apart at kT/h). They're forward rates, in the limit of high pressure, with any complex in a steady state. An error of 10 kJ/mol changes one eightfold at 300 °C. The shared entropies' error can be tenfold too, and isn't in the spread."}, "known_errors": ["Against measurements on small molecules, ωB97M-V missed three of our five marks. Its reaction enthalpies are off by 7 kJ/mol on average (8%) in 27 cases with no transition metal, which passed, and by 20 (24%) in 14 with one, which missed. Its 16 rates of abstraction are off threefold on average, which passed. Its 12 other rates are off twentyfold, and their changes between like cases by 106%, which missed. The worst are its only two of transition metals: Ti(NMe2)4 with NH3 is ten million times too slow, for no known reason, and Fe(CO)4 with H2, which changes spin, 20,000 times too fast. Its 20 activation energies are off by 7 kJ/mol (42%), which missed. In that order CCSD(T), which lacks that Ti case, is off by 6%, 16%, elevenfold, eightfold and 21%. Four more cases have no calculated rate. Nearly all the rates are of silanes and germanes, and none is of Mo, W, Ru, Rh or Ir, nor of an exchange between centres, a silylation, an addition to an oxo or a transfer of O.", "In 47 random cases with a rate, most of them small, a separate search from other random starts gave one over ten times higher in 1 (2%), by 300,000 times, and over ten times lower in 2.", "DFT refines only the potential's lowest saddle for a stage, unless that fails. ", "No site's model was checked against a measurement on a surface. So a small difference between two sites may be chance."], "molecules": {"HN(CH3)2": {"spin": "singlet", "reacting_bonds": ["H–N 1.01 Å, order 0.98"], "dipole_D": 1.07, "symmetry_number": 1}, "SiCl(OSiH3)3": {"spin": "singlet", "reacting_bonds": ["Si–Cl 2.06 Å, order 1.12"], "charges_e": ["Si +0.57"], "dipole_D": 0.12, "symmetry_number": 3}, "HCl": {"spin": "singlet", "reacting_bonds": ["H–Cl 1.28 Å, order 0.99"], "dipole_D": 1.26, "symmetry_number": 1}, "Si(OSiH3)3(N(CH3)2)": {"spin": "singlet", "reacting_bonds": ["Si–N 1.69 Å, order 1.21"], "charges_e": ["Si +0.57"], "dipole_D": 1.27, "symmetry_number": 1}}, "reaction_enthalpy_at_298_K_kJ_mol": {"ωB97M-V": 24.6, "PW6B95-D3(BJ)": 27.2, "PBE0-D3(BJ)": 27.2, "r²SCAN-D4": 28.5, "range": "3.9 kJ/mol, 15% of their mean size", "signs": "agree"}, "of_which_zero_point_kJ_mol": -11.2, "reaction_entropy_at_298_K_J_mol_K": -26.1, "ωB97M-V_reaction_free_energy_at_1_bar_kJ_mol": {"100 °C": 34.4, "200 °C": 36.8, "300 °C": 39.0, "400 °C": 41.1}, "paths": [{"whole_spin": "singlet", "tries": 408, "path": "The lowest found. A lower one may exist.", "stages": [{"saddle_between": "the reactants' complex and an intermediate that of the reacting bonds has only the old H–N and the new Si–N, by descents on the potential, whose saddle is like this one", "imaginary_mode_cm-1": "56i", "enthalpy_over_the_free_reactants_at_298_K_kJ_mol": {"ωB97M-V": -1.6, "PW6B95-D3(BJ)": -1.0, "PBE0-D3(BJ)": -1.1, "r²SCAN-D4": 0.5, "range": "2.1 kJ/mol, of values near zero", "signs": "too near zero to tell"}, "of_which_zero_point_kJ_mol": 14.2, "entropy_at_298_K_J_mol_K": -225.3, "parting": ["H–N 1.02 Å, order 0.91", "Si–Cl 2.31 Å, order 0.74"], "forming": ["H–Cl 2.30 Å, order 0.06", "Si–N 1.95 Å, order 0.75"], "charge_on_the_first_reactants_atoms_e": 0.38, "structure_Å": "C 0.00 0.00 0.00; H -0.64 0.73 0.52; H 1.00 -0.01 0.46; H -0.45 -1.00 0.06; N 0.13 0.37 -1.43; H 0.61 1.27 -1.47; C -1.18 0.49 -2.10; H -1.02 0.72 -3.16; H -1.77 1.29 -1.62; H -1.71 -0.46 -2.02; Si 4.18 -2.03 -1.73; H 4.52 -3.46 -1.86; H 4.99 -1.25 -2.69; H 4.46 -1.59 -0.34; O 2.57 -1.93 -2.06; Si 1.38 -0.83 -2.35; Cl 2.85 0.80 -1.62; O 0.15 -1.96 -2.24; Si 0.31 -3.60 -2.35; H 1.09 -4.01 -3.54; H -1.07 -4.14 -2.48; H 0.92 -4.17 -1.13; O 1.29 -0.29 -3.88; Si 2.27 0.62 -4.85; H 1.81 0.38 -6.24; H 2.11 2.06 -4.54; H 3.68 0.21 -4.72"}, {"saddle_between": "an intermediate that of the reacting bonds has only the old H–N and the new Si–N and the products' complex, by descents on the potential, whose saddle is like this one", "imaginary_mode_cm-1": "169i", "enthalpy_over_the_free_reactants_at_298_K_kJ_mol": {"ωB97M-V": -12.2, "PW6B95-D3(BJ)": -7.0, "PBE0-D3(BJ)": -20.6, "r²SCAN-D4": -23.3, "range": "16.3 kJ/mol, 103% of their mean size", "signs": "agree"}, "of_which_zero_point_kJ_mol": -7.4, "entropy_at_298_K_J_mol_K": -176.9, "parting": ["H–N 1.43 Å, order 0.24", "Si–Cl 3.66 Å, order 0.07"], "forming": ["H–Cl 1.44 Å, order 0.73", "Si–N 1.75 Å, order 1.04"], "charge_on_the_first_reactants_atoms_e": 0.19, "structure_Å": "C 0.00 0.00 0.00; H 0.53 -0.13 0.96; H -0.91 0.59 0.17; H -0.30 -0.99 -0.38; N 0.84 0.68 -1.00; H -0.01 0.91 -2.12; C 1.23 2.03 -0.58; H 1.81 2.01 0.36; H 0.32 2.64 -0.43; H 1.83 2.51 -1.37; Si 2.43 0.78 -4.61; H 1.91 2.15 -4.84; H 3.75 0.64 -5.26; H 1.51 -0.26 -5.13; O 2.69 0.56 -2.99; Si 2.13 -0.25 -1.71; Cl -0.84 1.21 -3.26; O 1.51 -1.69 -2.09; Si 1.92 -3.28 -2.18; H 1.47 -3.81 -3.49; H 1.24 -4.01 -1.08; H 3.39 -3.43 -2.04; O 3.34 -0.42 -0.64; Si 4.94 0.02 -0.65; H 5.54 -0.50 0.60; H 5.05 1.50 -0.69; H 5.62 -0.57 -1.83"}], "lowest_complexes_found": [{"what": "the reactants' complex", "enthalpy_over_the_free_reactants_at_298_K_kJ_mol": {"ωB97M-V": -29.3, "PW6B95-D3(BJ)": -29.0, "PBE0-D3(BJ)": -27.3, "r²SCAN-D4": -26.4, "range": "2.9 kJ/mol, 10% of their mean size", "signs": "agree"}, "entropy_at_298_K_J_mol_K": -177.9, "parting": ["H–N 1.01 Å, order 0.95", "Si–Cl 2.05 Å, order 1.12"], "forming": ["H–Cl 2.85 Å, order 0.00", "Si–N 3.35 Å, order 0.00"], "charge_on_the_first_reactants_atoms_e": 0.09}, {"what": "an intermediate that of the reacting bonds has only the old H–N and the new Si–N", "enthalpy_over_the_free_reactants_at_298_K_kJ_mol": {"ωB97M-V": -20.4, "PW6B95-D3(BJ)": -15.9, "PBE0-D3(BJ)": -21.4, "r²SCAN-D4": -20.1, "range": "5.5 kJ/mol, 28% of their mean size", "signs": "agree"}, "entropy_at_298_K_J_mol_K": -197.5, "parting": ["H–N 1.08 Å, order 0.73", "Si–Cl 3.22 Å, order 0.17"], "forming": ["H–Cl 1.86 Å, order 0.36", "Si–N 1.83 Å, order 0.88"], "charge_on_the_first_reactants_atoms_e": 0.38}]}], "rates": {"°C": [100, 200, 300, 400], "log10_rate_constant_cm3_per_molecule_and_s": {"ωB97M-V": [-17.8, -17.5, -17.2, -17.0], "PW6B95-D3(BJ)": [-17.9, -17.6, -17.3, -17.0], "PBE0-D3(BJ)": [-17.9, -17.5, -17.3, -17.0], "r²SCAN-D4": [-18.1, -17.7, -17.4, -17.2], "range": [0.3, 0.2, 0.2, 0.2]}, "ωB97M-V_log10_chance_per_collision": [-8.4, -8.1, -7.9, -7.7], "ωB97M-V_limited_at_300_°C_by": "a saddle", "ωB97M-V_tunnelling_factor_at_the_highest_saddle": [1.0, 1.0, 1.0, 1.0]}, "doubts": ["Some of these results are doubtful; see the notes after them."], "notes_on_the_results": {"doubts": ["Its highest saddle lies below the free reactants in electronic energy, where transition-state theory overstates the rate. No barrier was sought on the way into the complex before it."]}, "run_times": ["search over shapes, conformers and spins, with the learned potential OrbMol-v2, 3 runs (2 to 17 atoms): 10 to 50 s each on 4 vCPUs (AMD EPYC, Intel Xeon).", "ωB97X-D3(BJ) relaxations and vibrations, and single points in four functionals, in PySCF, 2 runs (2 to 10 atoms): 8 to 95 s each on 4 vCPUs (AMD EPYC).", "ωB97X-D3(BJ) relaxations and vibrations, and single points in four functionals, in PySCF, 2 runs (17 to 25 atoms): 846 to 3,563 s each on 16 vCPUs (AMD EPYC).", "search over shapes, conformers and spins, with the learned potential OrbMol-v2 (25 atoms): 79 s on 16 vCPUs (Intel Xeon).", "search for a reaction's path, with the learned potential OrbMol-v2, 2 runs (27 atoms): 2,477 to 4,821 s each on 16 vCPUs (AMD EPYC).", "ωB97X-D3(BJ) saddle search and vibrations, and single points in four functionals, in PySCF, 2 runs (27 atoms): 3,480 to 3,859 s each on 16 vCPUs (AMD EPYC).", "ωB97X-D3(BJ) relaxation of a complex, its vibrations, and single points in four functionals, in PySCF, 2 runs (27 atoms): 4,356 to 5,112 s each on 16 vCPUs (AMD EPYC, Intel Xeon)."]}